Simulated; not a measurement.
{"series": "Adsorption of compounds of Ru on bare monoclinic HfO₂(001), beyond DFT", "what_changes": "the ligands", "about": "These values are gathered from the members' own records, and the series may have further members that aren't given here. A pair of members is compared in the methods that have both. The methods disagree on it if two put it in opposite orders, each by more than any stated margin, and it's otherwise too close to tell if one is within that margin. Signs are counted likewise. A percentage is null where the mean size is within the margin. Agreement between methods doesn't show that they're right.", "quantities": [{"quantity": "adsorption energy, in eV", "methods_and_checks": ["Plane-wave PAW DFT, with one adsorbate in a periodic slab's cell. A learned potential proposed the poses, r²SCAN+rVV10 relaxed the best, and the other functionals took its lowest structure, which they relaxed again on metals and left as it was elsewhere, so another form may be lower in them. Each value is for the lowest structure found in which the adsorbate stays whole, counted from the clean slab and the free adsorbate, and is negative for binding. A member that reacted in every start, or in effect in its lowest structure, is missing. Reactions weren't searched for and no barrier was calculated, so a member with no remark on a lower product may be only metastable too. Members can also differ in their cell, as each one's coverage shows, and unlike surfaces in their slab's thickness and in how fully they're ended. The methods beyond DFT are single points on r²SCAN+rVV10's structures. The RPA takes the whole slab and PBEsol's orbitals, and rSE adds renormalised single excitations. A CCSD(T)-corrected value is RPA+rSE's on the slab, or failing that r²SCAN+rVV10's, plus CCSD(T)'s difference from it on a capped cluster."], "members": [{"member": "RuO4", "note": "0.9 per nm²; O bonded to the surface's Hf at 2.14 Å, with 1 Hf–O bond of the slab opened; counted from a metastable form of the clean slab; in r²SCAN+rVV10 its class is unchecked against measurements; in RPA+rSE its class is unchecked against measurements", "RPA+rSE": -3.47, "RPA": -2.94, "r²SCAN+rVV10": -3.09, "rev-vdW-DF2": -2.2, "RPBE-D3": -1.23, "HSE06-D3": -3.58, "ωB97M-V": -4.13}, {"member": "RuCp2", "note": "0.9 per nm²; C bonded to the surface's Hf at 2.59 Å, with 1 Hf–O bond of the slab opened; counted from a metastable form of the clean slab; in r²SCAN+rVV10 its class is unchecked against measurements; in RPA+rSE its class is unchecked against measurements", "RPA+rSE": -1.25, "RPA": -1.15, "r²SCAN+rVV10": -1.31, "rev-vdW-DF2": -0.96, "RPBE-D3": -0.89, "HSE06-D3": -1.43, "ωB97M-V": -1.26}], "agreement": {"margin": 0.05, "all methods": {"on_each_member's_sign": {"agree": 2, "disagree": 0}, "on_each_pair's_order": {"agree": 1, "disagree": 0}}, "RPA against RPA+rSE": {"on_each_member's_sign": {"agree": 2, "disagree": 0}, "on_each_pair's_order": {"agree": 1, "disagree": 0}, "mean_difference": 0.315, "mean_absolute_difference_as_percent_of_the_mean_size": 13.3, "mean_absolute_difference_in_changes_between_members_as_percent_of_their_mean_size": 19.4}, "r²SCAN+rVV10 against RPA+rSE": {"on_each_member's_sign": {"agree": 2, "disagree": 0}, "on_each_pair's_order": {"agree": 1, "disagree": 0}, "mean_difference": 0.16, "mean_absolute_difference_as_percent_of_the_mean_size": 9.3, "mean_absolute_difference_in_changes_between_members_as_percent_of_their_mean_size": 19.8}, "rev-vdW-DF2 against RPA+rSE": {"on_each_member's_sign": {"agree": 2, "disagree": 0}, "on_each_pair's_order": {"agree": 1, "disagree": 0}, "mean_difference": 0.78, "mean_absolute_difference_as_percent_of_the_mean_size": 33.1, "mean_absolute_difference_in_changes_between_members_as_percent_of_their_mean_size": 44.1}, "RPBE-D3 against RPA+rSE": {"on_each_member's_sign": {"agree": 2, "disagree": 0}, "on_each_pair's_order": {"agree": 1, "disagree": 0}, "mean_difference": 1.3, "mean_absolute_difference_as_percent_of_the_mean_size": 55.1, "mean_absolute_difference_in_changes_between_members_as_percent_of_their_mean_size": 84.7}, "HSE06-D3 against RPA+rSE": {"on_each_member's_sign": {"agree": 2, "disagree": 0}, "on_each_pair's_order": {"agree": 1, "disagree": 0}, "mean_difference": -0.145, "mean_absolute_difference_as_percent_of_the_mean_size": 6.1, "mean_absolute_difference_in_changes_between_members_as_percent_of_their_mean_size": 3.2}, "ωB97M-V against RPA+rSE": {"on_each_member's_sign": {"agree": 2, "disagree": 0}, "on_each_pair's_order": {"agree": 1, "disagree": 0}, "mean_difference": -0.335, "mean_absolute_difference_as_percent_of_the_mean_size": 14.2, "mean_absolute_difference_in_changes_between_members_as_percent_of_their_mean_size": 29.3}}}]}